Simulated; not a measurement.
{"formula": "FrAg3S2", "space_group": "P-3m1", "property": "relaxed structure and formation energy", "method": {"name": "r²SCAN+rVV10", "program": "dft", "known_error": "On compounds with a large volume per atom in our tests, it missed measured formation enthalpies by 0.06 eV per atom and volumes by 1.7% on average."}, "notes": ["The values with spin–orbit coupling rest on a further run, with no atom moved. All the others leave it out.", "The hull is built from a list of measured and predicted phases of these elements, in the same method. Most of those were relaxed by a learned potential and then loosely by DFT, which in a few left the potential's cell as it was.", "The formation energy is relative to bcc Fr (a calculated form, as the solid has never been made), fcc Ag and orthorhombic S₈.", "Nearly all the compounds of Fr from which the hull is built are copies of like elements' compounds, so a missing competing phase is likelier than usual.", "Francium has no stable isotope, so this crystal is radioactive.", "r²SCAN+rVV10 puts Cu's and Ag's filled d levels too high, so such a compound's gap is typically 0.6 to 1.1 eV too narrow, and can close."], "structure": {"cell": {"a": 5.943, "c": 5.878}, "sites": [["Fr", "1a", 0, 0, 0], ["Ag", "3f", 0.5, 0, 0.5], ["S", "2d", "1/3", "2/3", 0.2197]], "relaxed_in": "r²SCAN+rVV10", "before_relaxation": {"source": "a guess, made by putting other elements into another crystal's structure, with its cell estimated from like compounds, by learned potentials and a fit to DFT's volumes", "space_group": "P-3m1", "cell": {"a": 5.928, "c": 6.378}, "sites": [["Fr", "1a", 0, 0, 0], ["Ag", "3f", 0.5, 0, 0.5], ["S", "2d", "1/3", "2/3", 0.2329]]}}, "values": {"formation_energy_eV_per_atom": -0.471, "energy_above_hull_meV_per_atom": 19, "band_gap_eV": 2.25, "gap_is_direct": false, "least_direct_gap_eV": 2.57, "density_g_per_cm3": 5.64, "volume_Å3_per_atom": 29.96, "magnetic_order": "none", "formation_energy_with_spin_orbit_eV_per_atom": -0.471, "band_gap_with_spin_orbit_eV": 2.22, "least_direct_gap_with_spin_orbit_eV": 2.55, "dimensions_of_bonding": 3, "is_polar": false, "nearest_neighbours_Å": {"Ag–S": 2.38, "Fr–S": 3.67}, "neighbours": {"Fr": "6 S at 3.67 Å", "Ag": "2 S at 2.38 Å (180° apart) and 4 Ag at 2.97 Å", "S": "3 Ag at 2.38 Å and 3 Fr at 3.67 Å [SAg₃Fr₃ octahedron, angles 77 to 108°]"}, "lowest_mixture_of_other_formulas": [{"formula": "Fr2Ag4S3", "space_group": "C2/m", "share_of_atoms": 0.6, "formation_energy_eV_per_atom": -0.58, "structure_is_by_analogy": true}, {"formula": "FrAg7S4", "space_group": "P4/n", "share_of_atoms": 0.4, "formation_energy_eV_per_atom": -0.306, "structure_is_by_analogy": true}], "energy_above_that_mixture_meV_per_atom": -1}, "notes_on_the_results": {"notes": ["DFT reaches this structure both by itself and after a learned potential has taken the relaxation's first steps. No distortion of lower symmetry was looked for, except any that an order of spins or orbitals brings, so the crystal may be unstable against one.", "The crystal lies 19 meV per atom above another structure of this formula, one built by analogy with a form of CsAg₃S₂, in space group C2/m. That structure has a formation energy of −0.490 eV per atom and 24.3 Å³ per atom, and is listed with 12 atoms in its primitive cell. On its own mesh of k-points, that structure's gap is 0.6 eV in r²SCAN+rVV10 (a full calculation, which looks between those k-points, may find it up to 1 eV narrower, or closed).", "The relaxed crystal is itself among the listed phases, one built by analogy with a form of CsAu₃S₂.", "No moments survive from a start with parallel spins.", "The band gap is indirect, from A to M. The least direct gap lies at a point near k = (0, 0, 0.2). Here k is in the reciprocal axes of the conventional cell."]}, "run_times": {"relaxation_and_ground_state": ["The learned potential PET-MAD, first guess at the structure, which DFT may not use (6 atoms): 10 s on 4 vCPUs (Intel Xeon).", "r²SCAN+rVV10 single point, 4 runs (6 atoms): from 13 s (48 k-points) to 45 s (4×4×4 k-mesh, spin-polarised) on 4 vCPUs (Intel Xeon), summing to 2.1 min.", "r²SCAN+rVV10 relaxation, 3 runs (6 atoms): from 27 s (48 k-points, 2 steps) to 1.9 min (36 k-points, 7 steps) on 4 vCPUs (Intel Xeon), summing to 3.9 min.", "r²SCAN+rVV10 single point with band energies, 2 runs (6 atoms, 4×4×4 k-mesh): 20 s (bands at 22 k-points) and 27 s (bands at 58 k-points) on 4 vCPUs (Intel Xeon).", "r²SCAN+rVV10+SOC single point with band energies (6 atoms, 48 k-points, bands at 11 k-points): 63 s on 4 vCPUs (Intel Xeon).", "Together these used 32 vCPU-minutes."]}}